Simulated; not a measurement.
{"material": "C2/m Ga₂O₃(100) on R-3m SrNiF₆(11-20)", "family": "junctions of semiconductors and insulators", "design": {"substrate": "SrNiF6", "film": "Ga2O3", "fit": 1}, "method": "One abrupt interface between two stoichiometric slabs in vacuum, at 0 K, with the film strained to the substrate. Indices are on the axes of each space group's standard setting. Each crystal was relaxed beforehand in r²SCAN+rVV10 in VASP. The learned potential PET-MAD ranked its faces and endings, and with D3 chose the arrangement, and but for magnetic metals and some other magnets set the film's thinning and inner displacements and each slab's far face, which DFT holds as they are. r²SCAN+rVV10 in our DFT code (PAW, 480 eV, dipole correction) relaxed up to 6 Å on each side of the interface, and the same atoms of each slab alone, for up to three pairs of endings. The values are those of the pair with the highest work of separation less the cost of its two cuts, which is the potential's less what the bare slabs gain in DFT. Band edges are those of the unstrained bulk crystals in HSE06, plus any spin–orbit shift from r²SCAN in VASP, lined up by the atoms' potentials in each slab's middle, and followed to the interface along any field there.", "check_against_measurements": {"summary": "The valence offsets were compared with published measurements on 103 pairs, whatever face was measured, and the conduction offsets on 40, many of them derived from measured gaps. They were 0.91 and 0.93 eV off (root mean square). Half of the valence offsets were within 0.38 eV, but 19 missed by over 1 eV, and the worst by 3.9 eV. Sorted afterwards, those with a face that is said to be made neutral by a partly filled plane, or with a warning of a field, did no better than predicting no change, and those with a gap of over 6 eV were about 1.2 eV off. The work and the dipole are unchecked. About a fifth of the library was added after this comparison: most of its magnets, ordered alloys and semimetals, every crystal of over 24 atoms, and those with Pr, Nd or a noble gas.", "properties": {"valence offset": {"bar": "missed, with a mean error in a change of 0.92 eV, against a bar of 0.35 and 1.76 for predicting no change", "least_change_taken_as_resolved": "0.95 eV"}, "conduction offset": {"bar": "missed, with a mean error in a change of 0.70 eV, against a bar of 0.35 and 1.42 for predicting no change", "least_change_taken_as_resolved": "0.95 eV"}}}, "known_limit": "Our DFT code often warns that a k-mesh, which is shifted off Γ, lacks the crystal's symmetry. For 107 bulk crystals with that warning, the HSE06 gaps were within 0.1 eV of VASP's. Its effect on the slabs is untested.", "warnings": ["Nothing tests how far the two crystals would react in time, or whether this interface could be grown. Other faces, endings or oxygen contents can give very different values."], "substrate": {"formula": "SrNiF6", "space_group": "R-3m", "lattice_lengths_A": [7.042, 7.042, 6.602], "face": "(11-20)", "cells_in_the_ending": 1, "outer_planes_before_relaxing": "F₂, SrNiF₂ at 1.2 Å, F₂ at 2.5 Å", "on_the_relaxed_bare_face": "each element's outermost atom lies at a depth of 0.0 Å for F, 1.2 Å for Ni and 1.4 Å for Sr", "hse06_gap_eV": 3.84, "r2scan_rvv10_gap_without_spin_orbit_coupling_eV": 2.03, "spin_orbit_coupling_included": true, "bare_ionisation_energy_eV": 10.81, "bare_electron_affinity_eV": 6.97}, "film": {"formula": "Ga2O3", "space_group": "C2/m", "lattice_lengths_A": [12.235, 3.04, 5.807], "face": "(100)", "cells_in_the_ending": 1, "outer_planes_before_relaxing": "GaO₂, Ga at 1.0 Å, O₂ at 2.1 Å", "on_the_relaxed_bare_face": "each element's outermost atom lies at a depth of 0.0 Å for O and 0.3 Å for Ga", "note": "The lattice lengths are the unstrained crystal's, and the bare levels the strained film's.", "hse06_gap_eV": 4.17, "r2scan_rvv10_gap_without_spin_orbit_coupling_eV": 2.97, "spin_orbit_coupling_included": true, "bare_ionisation_energy_eV": 8.1, "bare_electron_affinity_eV": 3.93}, "fit": "3 cells of Ga₂O₃(100) on 2 of SrNiF₆(11-20), with [01-1] along [0001], in 53.7 Å² and 216 atoms; the film is strained by +1.6% and −0.2% in the plane and −0.6% along its normal", "values": {"valence_offset_eV": 2.32, "conduction_offset_eV": 2.66, "work_of_separation_J_per_m2": 0.4, "shortest_distance_across_A": 2.18, "interface_dipole_eV": -0.38, "alignment": "staggered (type II), with the lower conduction edge in SrNiF₆ and the higher valence edge in Ga₂O₃"}, "standard_errors": {}, "definitions": {"valence_offset_eV": "The film's valence edge less the substrate's.", "conduction_offset_eV": "The film's conduction edge less the substrate's.", "work_of_separation_J_per_m2": "The energy to part the interface into two relaxed slabs, with the film still strained.", "shortest_distance_across_A": "The shortest distance between an atom of the substrate and one of the film.", "interface_dipole_eV": "How far joining raises the film's levels against the substrate's, from where a common vacuum level puts them."}, "search": ["the learned potential PET-MAD, with D3's dispersion, relaxed 32 placings, and has a work of separation of 0.68 J/m² for this one", "SrNiF₆ ends, before relaxing and in one cell of its face, in F₂, SrNiF₂ at 1.2 Å, F₂ at 2.5 Å", "Ga₂O₃ ends, before relaxing and in one cell of its face, in GaO₂, Ga at 1.0 Å, O₂ at 2.1 Å"], "other_endings": [], "bonding": "shortest distance across 2.18 Å (Ga–F, the film's atom first); contacts within 1.17 times their covalent radii and 0.7 Å of both atoms' shortest: none", "structure": {"cell_A": [[3.142, 5.806, 0.0], [-6.104, 5.806, 0.0], [0.0, 0.0, 57.6]], "symbols": "F F Sr Ni F F F F F F Sr Ni F F F F F F Sr Ni F F F F F F Sr Ni F F F F F F Sr Ni F F F F F F Sr Ni F F F F F F Sr Ni F F F F F F Sr Ni F F F F F F Sr Ni F F F F F F Sr Ni F F F F F F Sr Ni F F F F F F Sr Ni F F F F O O Ga Ga O O Ga Ga O O O O Ga Ga O O Ga Ga O O O O Ga Ga O O Ga Ga O O O O Ga Ga O O Ga Ga O O O O Ga Ga O O Ga Ga O O O O Ga Ga O O Ga Ga O O O O Ga Ga O O Ga Ga O O O O Ga Ga O O Ga Ga O O O O Ga Ga O O Ga Ga O O O O Ga Ga O O Ga Ga O O O O Ga Ga O O Ga Ga O O O O Ga Ga O O Ga Ga O O", "substrate_atoms": 96, "positions_from_the_learned_potential_A": [[-2.72, 6.51, 6.77], [-0.28, 5.13, 6.78], [-0.74, 2.91, 8.17], [0.83, 5.81, 7.97], [1.64, 4.23, 7.94], [-4.61, 7.4, 7.97], [-0.26, 5.17, 9.25], [-2.68, 6.44, 9.24], [-3.42, 9.33, 10.38], [0.45, 2.3, 10.39], [-1.49, 5.81, 11.58], [1.57, 2.91, 11.62], [-3.79, 7.1, 11.6], [0.82, 4.51, 11.62], [0.44, 2.3, 12.84], [-3.4, 9.32, 12.84], [-2.66, 6.41, 13.91], [-0.3, 5.2, 13.91], [-0.74, 2.9, 15.13], [0.83, 5.81, 15.13], [1.57, 4.19, 15.13], [-4.53, 7.42, 15.13], [-0.3, 5.2, 16.36], [-2.66, 6.41, 16.36], [-3.4, 9.32, 17.43], [0.44, 2.3, 17.43], [-1.48, 5.81, 18.66], [-4.53, 8.71, 18.66], [-3.8, 7.09, 18.66], [0.84, 4.52, 18.66], [0.44, 2.3, 19.88], [-3.4, 9.32, 19.88], [-2.66, 6.41, 20.95], [-0.3, 5.2, 20.95], [-0.72, 2.86, 22.09], [0.86, 5.75, 22.17], [1.6, 4.15, 22.09], [-4.52, 7.37, 22.28], [-0.22, 5.07, 23.43], [-2.55, 6.33, 23.35], [-3.66, 9.38, 24.33], [0.28, 2.28, 24.77], [-2.91, 11.55, 25.51], [-4.45, 8.69, 25.76], [-3.67, 7.08, 25.57], [0.8, 4.44, 26.02], [0.89, 2.13, 27.21], [-3.16, 9.38, 26.73], [1.91, 6.51, 6.77], [-4.9, 5.13, 6.78], [-2.22, 8.72, 8.17], [-3.79, 5.81, 7.97], [-2.98, 4.23, 7.94], [0.01, 7.4, 7.97], [-4.88, 5.17, 9.25], [1.94, 6.44, 9.24], [-1.94, 3.53, 10.38], [-1.04, 8.11, 10.39], [3.14, 5.81, 11.58], [-3.05, 2.91, 11.62], [0.84, 7.1, 11.6], [-3.8, 4.51, 11.62], [-1.04, 8.1, 12.84], [-1.92, 3.51, 12.84], [1.96, 6.41, 13.91], [-4.93, 5.2, 13.91], [-2.22, 8.71, 15.13], [-3.79, 5.81, 15.13], [-3.06, 4.19, 15.13], [0.1, 7.42, 15.13], [-4.93, 5.2, 16.36], [1.96, 6.41, 16.36], [-1.92, 3.51, 17.43], [-1.04, 8.1, 17.43], [-6.1, 5.81, 18.66], [-3.05, 2.9, 18.66], [0.83, 7.09, 18.66], [-3.79, 4.52, 18.66], [-1.04, 8.1, 19.88], [-1.92, 3.51, 19.88], [1.96, 6.41, 20.95], [-4.93, 5.2, 20.95], [-2.2, 8.68, 22.1], [-3.76, 5.76, 22.18], [-3.0, 4.16, 22.16], [0.09, 7.36, 22.29], [-4.81, 5.09, 23.46], [2.04, 6.33, 23.39], [-2.02, 3.46, 24.68], [-1.16, 8.22, 24.68], [-1.48, 5.74, 25.51], [0.06, 8.58, 25.92], [0.75, 6.95, 25.71], [-3.7, 4.45, 26.18], [-1.12, 7.86, 27.11], [-1.81, 3.08, 27.15], [-1.73, 1.93, 50.83], [-1.69, 5.24, 50.82], [-0.14, 6.49, 50.56], [-1.71, 3.58, 49.97], [-0.17, 3.57, 48.92], [-0.2, 0.71, 48.68], [-1.69, 6.48, 47.68], [-3.25, 3.68, 46.98], [-1.7, 4.86, 46.85], [-1.73, 2.29, 46.78], [-0.17, 3.47, 44.97], [-0.13, 6.67, 44.88], [-1.73, 2.07, 44.81], [-0.15, 5.06, 44.0], [-1.69, 5.01, 42.98], [-1.73, 2.2, 42.88], [-0.19, 2.16, 41.86], [-1.69, 5.15, 41.05], [-0.14, 6.35, 40.98], [-0.17, 3.75, 40.89], [-1.7, 4.92, 39.07], [-1.72, 2.32, 38.97], [-0.17, 3.52, 38.9], [-1.68, 6.52, 38.09], [-0.13, 6.47, 37.07], [-0.17, 3.66, 36.98], [-1.71, 3.62, 35.96], [-0.13, 6.61, 35.15], [-1.73, 2.0, 35.08], [-1.69, 5.21, 34.98], [-0.16, 6.39, 33.19], [-3.27, 3.79, 33.09], [-1.72, 4.99, 32.98], [-0.2, 2.19, 32.21], [-1.74, 2.15, 31.23], [-1.72, 5.14, 31.07], [-0.17, 5.12, 30.06], [-1.76, 2.24, 29.29], [-0.2, 3.46, 29.26], [-0.26, 0.91, 29.1], [-1.67, 7.74, 50.83], [-4.78, 5.24, 50.82], [-3.22, 6.49, 50.56], [-1.65, 9.39, 49.97], [-3.25, 3.57, 48.92], [-0.14, 6.51, 48.68], [-4.77, 6.48, 47.68], [-3.19, 9.48, 46.98], [-4.78, 4.86, 46.85], [-1.67, 8.1, 46.78], [-3.25, 3.47, 44.97], [-3.22, 6.67, 44.88], [-1.67, 7.87, 44.81], [-3.23, 5.06, 44.0], [-4.77, 5.01, 42.98], [-1.67, 8.01, 42.88], [-0.13, 7.96, 41.86], [-4.77, 5.15, 41.05], [-3.23, 6.35, 40.98], [-3.25, 3.75, 40.89], [-4.78, 4.92, 39.07], [-1.66, 8.13, 38.97], [-3.26, 3.52, 38.9], [-4.76, 6.52, 38.09], [-3.22, 6.47, 37.07], [-3.26, 3.66, 36.98], [-1.65, 9.42, 35.96], [-3.22, 6.61, 35.15], [-1.67, 7.81, 35.08], [-4.78, 5.21, 34.98], [-3.25, 6.4, 33.19], [-3.2, 9.6, 33.11], [-4.8, 4.99, 32.98], [-0.13, 7.98, 32.21], [-1.67, 7.92, 31.22], [-4.8, 5.17, 31.07], [-3.26, 5.14, 30.03], [-1.67, 8.02, 29.28], [-3.3, 3.46, 29.28], [-0.13, 6.73, 29.17], [-4.75, 7.74, 50.83], [1.39, 5.24, 50.82], [-0.2, 0.69, 50.56], [1.37, 3.58, 49.97], [-3.19, 9.37, 48.92], [-3.23, 6.51, 48.68], [1.4, 6.48, 47.68], [-0.17, 3.68, 46.98], [1.38, 4.86, 46.85], [-4.75, 8.1, 46.78], [-3.19, 9.27, 44.97], [-0.19, 0.86, 44.88], [-4.75, 7.87, 44.81], [-3.17, 10.86, 44.0], [1.39, 5.01, 42.98], [-4.75, 8.01, 42.88], [-3.21, 7.96, 41.86], [1.39, 5.15, 41.05], [-0.2, 0.55, 40.98], [-3.19, 9.56, 40.89], [1.39, 4.92, 39.07], [-4.74, 8.13, 38.97], [-3.2, 9.33, 38.9], [1.41, 6.52, 38.09], [-0.2, 0.67, 37.07], [-3.19, 9.46, 36.98], [1.37, 3.62, 35.96], [-0.19, 0.8, 35.15], [-4.75, 7.81, 35.08], [1.39, 5.21, 34.98], [-0.21, 0.59, 33.19], [-0.18, 3.8, 33.12], [1.36, 4.98, 32.98], [-3.23, 7.99, 32.2], [-4.77, 7.92, 31.21], [1.37, 5.12, 31.08], [-3.2, 10.92, 30.03], [-4.77, 8.0, 29.25], [-3.22, 9.26, 29.22], [-3.2, 6.73, 29.07]], "relaxed_positions_A": [[-2.72, 6.51, 6.77], [-0.28, 5.13, 6.78], [-0.74, 2.91, 8.17], [0.83, 5.81, 7.97], [1.64, 4.23, 7.94], [-4.61, 7.4, 7.97], [-0.26, 5.17, 9.25], [-2.68, 6.44, 9.24], [-3.42, 9.33, 10.38], [0.45, 2.3, 10.39], [-1.49, 5.81, 11.58], [1.57, 2.91, 11.62], [-3.79, 7.1, 11.6], [0.82, 4.51, 11.62], [0.44, 2.3, 12.84], [-3.4, 9.32, 12.84], [-2.66, 6.41, 13.91], [-0.3, 5.2, 13.91], [-0.74, 2.9, 15.13], [0.83, 5.81, 15.13], [1.57, 4.19, 15.13], [-4.53, 7.42, 15.13], [-0.3, 5.2, 16.36], [-2.66, 6.41, 16.36], [-3.4, 9.32, 17.43], [0.44, 2.3, 17.43], [-1.48, 5.81, 18.66], [-4.53, 8.71, 18.66], [-3.8, 7.09, 18.66], [0.84, 4.52, 18.66], [0.44, 2.3, 19.88], [-3.4, 9.32, 19.88], [-2.66, 6.41, 20.95], [-0.3, 5.2, 20.95], [-0.72, 2.87, 22.19], [0.85, 5.77, 22.16], [1.58, 4.16, 22.08], [-4.51, 7.38, 22.24], [-0.24, 5.11, 23.42], [-2.58, 6.35, 23.36], [-3.56, 9.4, 24.33], [0.35, 2.27, 24.62], [-2.92, 11.6, 25.59], [-4.46, 8.71, 25.69], [-3.67, 7.11, 25.57], [0.82, 4.47, 25.89], [0.8, 2.16, 27.09], [-3.2, 9.37, 26.72], [1.91, 6.51, 6.77], [-4.9, 5.13, 6.78], [-2.22, 8.72, 8.17], [-3.79, 5.81, 7.97], [-2.98, 4.23, 7.94], [0.01, 7.4, 7.97], [-4.88, 5.17, 9.25], [1.94, 6.44, 9.24], [-1.94, 3.53, 10.38], [-1.04, 8.11, 10.39], [3.14, 5.81, 11.58], [-3.05, 2.91, 11.62], [0.84, 7.1, 11.6], [-3.8, 4.51, 11.62], [-1.04, 8.1, 12.84], [-1.92, 3.51, 12.84], [1.96, 6.41, 13.91], [-4.93, 5.2, 13.91], [-2.22, 8.71, 15.13], [-3.79, 5.81, 15.13], [-3.06, 4.19, 15.13], [0.1, 7.42, 15.13], [-4.93, 5.2, 16.36], [1.96, 6.41, 16.36], [-1.92, 3.51, 17.43], [-1.04, 8.1, 17.43], [-6.1, 5.81, 18.66], [-3.05, 2.9, 18.66], [0.83, 7.09, 18.66], [-3.79, 4.52, 18.66], [-1.04, 8.1, 19.88], [-1.92, 3.51, 19.88], [1.96, 6.41, 20.95], [-4.93, 5.2, 20.95], [-2.2, 8.69, 22.18], [-3.76, 5.77, 22.17], [-3.03, 4.16, 22.14], [0.11, 7.38, 22.24], [-4.84, 5.14, 23.43], [2.02, 6.35, 23.37], [-1.98, 3.5, 24.56], [-1.12, 8.17, 24.53], [-1.48, 5.75, 25.56], [0.06, 8.63, 25.79], [0.78, 7.0, 25.65], [-3.75, 4.47, 25.99], [-1.09, 7.9, 26.95], [-1.86, 3.22, 27.03], [-1.84, 2.04, 50.78], [-1.8, 5.35, 50.76], [-0.25, 6.6, 50.51], [-1.82, 3.69, 49.91], [-0.28, 3.68, 48.87], [-0.31, 0.82, 48.63], [-1.79, 6.59, 47.63], [-3.36, 3.79, 46.93], [-1.81, 4.97, 46.8], [-1.83, 2.4, 46.73], [-0.28, 3.58, 44.92], [-0.24, 6.78, 44.82], [-1.84, 2.17, 44.76], [-0.26, 5.17, 43.94], [-1.8, 5.12, 42.93], [-1.84, 2.31, 42.83], [-0.3, 2.27, 41.81], [-1.8, 5.26, 41.0], [-0.25, 6.46, 40.93], [-0.28, 3.86, 40.83], [-1.81, 5.03, 39.02], [-1.83, 2.43, 38.92], [-0.28, 3.63, 38.85], [-1.78, 6.63, 38.04], [-0.24, 6.58, 37.02], [-0.28, 3.77, 36.93], [-1.82, 3.72, 35.91], [-0.24, 6.72, 35.1], [-1.84, 2.11, 35.02], [-1.8, 5.32, 34.93], [-0.25, 6.49, 33.13], [-3.36, 3.91, 33.04], [-1.81, 5.1, 32.94], [-0.29, 2.29, 32.18], [-1.83, 2.25, 31.19], [-1.82, 5.23, 31.01], [-0.27, 5.21, 30.0], [-1.86, 2.33, 29.27], [-0.3, 3.56, 29.16], [-0.34, 1.01, 29.04], [-1.78, 7.85, 50.78], [-4.88, 5.35, 50.76], [-3.33, 6.6, 50.51], [-1.76, 9.5, 49.91], [-3.36, 3.68, 48.87], [-0.25, 6.62, 48.63], [-4.88, 6.59, 47.63], [-3.3, 9.59, 46.93], [-4.89, 4.97, 46.8], [-1.77, 8.21, 46.73], [-3.36, 3.58, 44.92], [-3.33, 6.78, 44.82], [-1.78, 7.98, 44.76], [-3.34, 5.17, 43.94], [-4.88, 5.12, 42.93], [-1.78, 8.12, 42.83], [-0.24, 8.07, 41.81], [-4.88, 5.26, 41.0], [-3.33, 6.46, 40.93], [-3.36, 3.86, 40.83], [-4.89, 5.03, 39.02], [-1.77, 8.24, 38.92], [-3.36, 3.63, 38.85], [-4.87, 6.63, 38.04], [-3.33, 6.58, 37.02], [-3.36, 3.77, 36.93], [-1.76, 9.53, 35.91], [-3.32, 6.72, 35.1], [-1.78, 7.92, 35.02], [-4.88, 5.32, 34.93], [-3.34, 6.5, 33.12], [-3.3, 9.71, 33.03], [-4.89, 5.1, 32.94], [-0.23, 8.1, 32.19], [-1.77, 8.05, 31.2], [-4.89, 5.25, 31.01], [-3.36, 5.23, 29.97], [-1.76, 8.11, 29.29], [-3.39, 3.56, 29.19], [-0.23, 6.82, 29.1], [-4.86, 7.85, 50.78], [1.28, 5.35, 50.76], [-0.31, 0.8, 50.51], [1.26, 3.69, 49.91], [-3.3, 9.48, 48.87], [-3.33, 6.62, 48.63], [1.29, 6.59, 47.63], [-0.28, 3.79, 46.93], [1.27, 4.97, 46.8], [-4.86, 8.21, 46.73], [-3.3, 9.38, 44.92], [-0.3, 0.97, 44.82], [-4.86, 7.98, 44.76], [-3.28, 10.97, 43.94], [1.28, 5.12, 42.93], [-4.86, 8.12, 42.83], [-3.32, 8.07, 41.81], [1.28, 5.26, 41.0], [-0.31, 0.66, 40.93], [-3.3, 9.67, 40.83], [1.28, 5.03, 39.02], [-4.85, 8.24, 38.92], [-3.3, 9.44, 38.85], [1.3, 6.63, 38.04], [-0.3, 0.78, 37.02], [-3.3, 9.57, 36.93], [1.26, 3.72, 35.91], [-0.3, 0.91, 35.1], [-4.86, 7.92, 35.02], [1.28, 5.32, 34.93], [-0.31, 0.69, 33.12], [-0.28, 3.91, 33.04], [1.27, 5.1, 32.95], [-3.33, 8.1, 32.17], [-4.86, 8.05, 31.16], [1.27, 5.22, 31.02], [-3.29, 11.02, 30.0], [-4.86, 8.1, 29.23], [-3.3, 9.34, 29.2], [-3.31, 6.84, 29.02]], "largest_force_eV_per_A": 0.073}, "run_times": ["structure search with the learned potential PET-MAD and D3 (216 atoms): 1,056 s on 16 vCPUs (AMD EPYC).", "r²SCAN+rVV10 potentials and edges of a bulk crystal in our DFT code, 2 runs (8 to 10 atoms): 6 to 7 s each on 16 vCPUs (AMD EPYC).", "HSE06 band edges of a bulk crystal in our DFT code, 2 runs (8 to 10 atoms): 7 to 10 s each on 16 vCPUs (AMD EPYC).", "r²SCAN+rVV10 relaxation of a slab in our DFT code, 3 runs (96 to 216 atoms): 117 to 2,594 s each on 16 vCPUs (Intel Xeon).", "r²SCAN+rVV10 single point of a slab in our DFT code (216 atoms): 301 s on 60 vCPUs (Intel Xeon).", "r²SCAN+rVV10 single point of a slab in our DFT code, 2 runs (96 to 120 atoms): 113 to 121 s each on 16 vCPUs (Intel Xeon)."]}